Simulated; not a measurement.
{"series": "Adsorption of SiH2Cl2 on α-Al₂O₃(0001)", "what_changes": "how the surface is ended", "about": "These values are gathered from the members' own records, and the series may have further members that aren't given here. A pair of members is compared in the methods that have both. The methods disagree on it if two put it in opposite orders, each by more than any stated margin, and it's otherwise too close to tell if one is within that margin. Signs are counted likewise. A percentage is null where the mean size is within the margin. Agreement between methods doesn't show that they're right.", "quantities": [{"quantity": "adsorption energy, in eV", "methods_and_checks": ["Plane-wave PAW DFT, with one adsorbate in a periodic slab's cell. A learned potential proposed the poses, r²SCAN+rVV10 relaxed the best, and the other functionals took its lowest structure, which they relaxed again on metals and left as it was elsewhere, so another form may be lower in them. Each value is for the lowest structure found in which the adsorbate stays whole, counted from the clean slab and the free adsorbate, and is negative for binding. A member that reacted in every start, or in effect in its lowest structure, is missing. Reactions weren't searched for and no barrier was calculated, so a member with no remark on a lower product may be only metastable too. Members can also differ in their cell, as each one's coverage shows, and unlike surfaces in their slab's thickness and in how fully they're ended."], "members": [{"member": "bare α-Al₂O₃(0001)", "note": "0.7 per nm²; Si bonded to the surface's O at 1.70 Å; the search also met a lower product of a reaction, at -3.14 eV in r²SCAN+rVV10; its class is unchecked against measurements", "r²SCAN+rVV10": -1.19, "rev-vdW-DF2": -1.02, "RPBE-D3": -1.08, "HSE06-D3": -1.3, "ωB97M-V": -1.09}, {"member": "chlorinated α-Al₂O₃(0001), with 5.1 terminal Cl and 5.1 bridging OH per nm²", "note": "0.7 per nm²; no bond to the surface; its class is unchecked against measurements", "r²SCAN+rVV10": -0.2, "rev-vdW-DF2": -0.18, "RPBE-D3": -0.2, "HSE06-D3": -0.27, "ωB97M-V": -0.22}, {"member": "fluorinated α-Al₂O₃(0001), with 15.3 bridging F per nm²", "note": "0.7 per nm²; no bond to the surface; its class is unchecked against measurements", "r²SCAN+rVV10": -0.27, "rev-vdW-DF2": -0.24, "RPBE-D3": -0.28, "HSE06-D3": -0.38, "ωB97M-V": -0.3}, {"member": "fluorinated α-Al₂O₃(0001), with 5.1 terminal F and 5.1 bridging F per nm²", "note": "0.7 per nm²; Cl bonded to the surface's Al at 2.49 Å; the search also met a lower product of a reaction, at -1.02 eV in r²SCAN+rVV10; its class is unchecked against measurements", "r²SCAN+rVV10": -0.49, "rev-vdW-DF2": -0.37, "RPBE-D3": -0.26, "HSE06-D3": -0.5, "ωB97M-V": -0.52}, {"member": "hydroxylated α-Al₂O₃(0001), with 15.3 bridging OH per nm²", "note": "0.7 per nm²; Si bonded to the surface's O at 1.74 Å, hydrogen-bonded, with 1 Al–O bond of the slab opened; its class is unchecked against measurements", "r²SCAN+rVV10": -0.57, "rev-vdW-DF2": -0.52, "RPBE-D3": -0.51, "HSE06-D3": -0.73, "ωB97M-V": -0.55}, {"member": "hydroxylated α-Al₂O₃(0001), with 5.1 terminal OH and 5.1 bridging OH per nm²", "note": "0.7 per nm²; Si bonded to the surface's O at 1.75 Å, hydrogen-bonded; the search also met a lower product of a reaction, at -1.27 eV in r²SCAN+rVV10; its class is unchecked against measurements", "r²SCAN+rVV10": -0.61, "rev-vdW-DF2": -0.43, "RPBE-D3": -0.36, "HSE06-D3": -0.69, "ωB97M-V": -0.6}], "agreement": {"margin": 0.05, "all methods": {"on_each_member's_sign": {"agree": 6, "disagree": 0}, "on_each_pair's_order": {"agree": 12, "disagree": 0, "too_close_to_tell": 3}}, "rev-vdW-DF2 against r²SCAN+rVV10": {"on_each_member's_sign": {"agree": 6, "disagree": 0}, "on_each_pair's_order": {"agree": 14, "disagree": 0, "too_close_to_tell": 1}, "mean_difference": 0.095, "mean_absolute_difference_as_percent_of_the_mean_size": 17.1, "mean_absolute_difference_in_changes_between_members_as_percent_of_their_mean_size": 21.3}, "RPBE-D3 against r²SCAN+rVV10": {"on_each_member's_sign": {"agree": 6, "disagree": 0}, "on_each_pair's_order": {"agree": 13, "disagree": 0, "too_close_to_tell": 2}, "mean_difference": 0.107, "mean_absolute_difference_as_percent_of_the_mean_size": 19.8, "mean_absolute_difference_in_changes_between_members_as_percent_of_their_mean_size": 33.7}, "HSE06-D3 against r²SCAN+rVV10": {"on_each_member's_sign": {"agree": 6, "disagree": 0}, "on_each_pair's_order": {"agree": 14, "disagree": 0, "too_close_to_tell": 1}, "mean_difference": -0.09, "mean_absolute_difference_as_percent_of_the_mean_size": 16.2, "mean_absolute_difference_in_changes_between_members_as_percent_of_their_mean_size": 14.9}, "ωB97M-V against r²SCAN+rVV10": {"on_each_member's_sign": {"agree": 6, "disagree": 0}, "on_each_pair's_order": {"agree": 13, "disagree": 0, "too_close_to_tell": 2}, "mean_difference": 0.00833, "mean_absolute_difference_as_percent_of_the_mean_size": 6.3, "mean_absolute_difference_in_changes_between_members_as_percent_of_their_mean_size": 13.7}}}]}